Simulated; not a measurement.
{"material": "Pnna GeAsSe(001) on P-42₁m AgYTe₂(001)", "family": "junctions of semiconductors and insulators", "design": {"substrate": "AgYTe2", "film": "GeAsSe", "fit": 1}, "method": "One abrupt interface between two stoichiometric slabs in vacuum, at 0 K, with the film strained to the substrate. Indices are on the axes of each space group's standard setting. Each crystal was relaxed beforehand in r²SCAN+rVV10 in VASP. The learned potential PET-MAD ranked its faces and endings, and with D3 chose the arrangement, and but for magnetic metals and some other magnets set the film's thinning and inner displacements and each slab's far face, which DFT holds as they are. r²SCAN+rVV10 in our DFT code (PAW, 480 eV, dipole correction) relaxed up to 6 Å on each side of the interface, and the same atoms of each slab alone, for up to three pairs of endings. The values are those of the pair with the highest work of separation less the cost of its two cuts, which is the potential's less what the bare slabs gain in DFT. Band edges are those of the unstrained bulk crystals in HSE06, plus any spin–orbit shift from r²SCAN in VASP, lined up by the atoms' potentials in each slab's middle, and followed to the interface along any field there.", "check_against_measurements": {"summary": "The valence offsets were compared with published measurements on 103 pairs, whatever face was measured, and the conduction offsets on 40, many of them derived from measured gaps. They were 0.91 and 0.93 eV off (root mean square). Half of the valence offsets were within 0.38 eV, but 19 missed by over 1 eV, and the worst by 3.9 eV. Sorted afterwards, those with a face that is said to be made neutral by a partly filled plane, or with a warning of a field, did no better than predicting no change, and those with a gap of over 6 eV were about 1.2 eV off. The work and the dipole are unchecked. About a fifth of the library was added after this comparison: most of its magnets, ordered alloys and semimetals, every crystal of over 24 atoms, and those with Pr, Nd or a noble gas.", "properties": {"valence offset": {"bar": "missed, with a mean error in a change of 0.92 eV, against a bar of 0.35 and 1.76 for predicting no change", "least_change_taken_as_resolved": "0.95 eV"}, "conduction offset": {"bar": "missed, with a mean error in a change of 0.70 eV, against a bar of 0.35 and 1.42 for predicting no change", "least_change_taken_as_resolved": "0.95 eV"}}}, "warnings": ["Nothing tests how far the two crystals would react in time, or whether this interface could be grown. Other faces, endings or oxygen contents can give very different values."], "substrate": {"formula": "AgYTe2", "space_group": "P-42_1m", "lattice_lengths_A": [7.124, 7.124, 4.634], "face": "(001)", "cells_in_the_ending": 1, "outer_planes_before_relaxing": "Te₂, Y at 0.4 Å, Ag₂ at 1.3 Å, Y at 2.3 Å", "on_the_relaxed_bare_face": "each element's outermost atom lies at a depth of 0.0 Å for Te, 0.9 Å for Y and 1.4 Å for Ag", "hse06_gap_eV": 1.44, "r2scan_rvv10_gap_without_spin_orbit_coupling_eV": 1.08, "spin_orbit_coupling_included": true, "bare_ionisation_energy_eV": 5.11, "bare_electron_affinity_eV": 3.67}, "film": {"formula": "GeAsSe", "space_group": "Pnna", "lattice_lengths_A": [5.091, 10.189, 11.843], "face": "(001)", "cells_in_the_ending": 1, "outer_planes_before_relaxing": "As₂Se₂, Ge₃ at 1.6 Å, Ge at 1.8 Å", "on_the_relaxed_bare_face": "each element's outermost atom lies at a depth of 0.0 Å for Se, 0.3 Å for As and 1.5 Å for Ge", "note": "The lattice lengths are the unstrained crystal's, and the bare levels the strained film's.", "hse06_gap_eV": 2.28, "r2scan_rvv10_gap_without_spin_orbit_coupling_eV": 1.83, "spin_orbit_coupling_included": true, "bare_ionisation_energy_eV": 6.0, "bare_electron_affinity_eV": 3.72}, "fit": "2 cells of GeAsSe(001) on 2 of AgYTe₂(001), with [010] along [110], in 101.5 Å² and 176 atoms; the film is strained by −1.1% and −1.1% in the plane and +1.2% along its normal", "values": {"valence_offset_eV": -1.06, "conduction_offset_eV": -0.22, "work_of_separation_J_per_m2": 0.3, "shortest_distance_across_A": 3.23, "interface_dipole_eV": -0.16, "alignment": "staggered (type II), with the lower conduction edge in GeAsSe and the higher valence edge in AgYTe₂"}, "standard_errors": {}, "definitions": {"valence_offset_eV": "The film's valence edge less the substrate's.", "conduction_offset_eV": "The film's conduction edge less the substrate's.", "work_of_separation_J_per_m2": "The energy to part the interface into two relaxed slabs, with the film still strained.", "shortest_distance_across_A": "The shortest distance between an atom of the substrate and one of the film.", "interface_dipole_eV": "How far joining raises the film's levels against the substrate's, from where a common vacuum level puts them."}, "search": ["the learned potential PET-MAD, with D3's dispersion, relaxed 32 placings, and has a work of separation of 0.32 J/m² for this one", "AgYTe₂ ends, before relaxing and in one cell of its face, in Te₂, Y at 0.4 Å, Ag₂ at 1.3 Å, Y at 2.3 Å", "GeAsSe ends, before relaxing and in one cell of its face, in As₂Se₂, Ge₃ at 1.6 Å, Ge at 1.8 Å"], "other_endings": [], "bonding": "shortest distance across 3.23 Å (Se–Y, the film's atom first); contacts within 1.17 times their covalent radii and 0.7 Å of both atoms' shortest: Se–Y 1.0 per nm² at 3.23 Å, As–Y 1.0 per nm² at 3.47 Å", "structure": {"cell_A": [[7.124, 7.124, 0.0], [-7.124, 7.124, 0.0], [0.0, 0.0, 60.48]], "symbols": "Te Te Y Ag Ag Y Te Te Te Te Y Ag Ag Y Te Te Te Te Y Ag Ag Y Te Te Te Te Y Ag Ag Y Te Te Te Te Y Ag Ag Y Te Te Te Te Y Ag Ag Y Te Te Te Te Y Ag Ag Y Te Te Te Te Y Ag Ag Y Te Te Te Te Y Ag Ag Y Te Te Te Te Y Ag Ag Y Te Te Se Se As As Ge Ge Ge Ge As As Se Se Se Se As As Ge Ge Ge Ge As As Se Se Se Se As As Ge Ge Ge Ge As As Se Se Se Se As As Ge Ge Ge Ge As As Se Se Se Se As As Ge Ge Ge Ge As As Se Se Se Se As As Ge Ge Ge Ge As As Se Se Se Se As As Ge Ge Ge Ge As As Se Se Se Se As As Ge Ge Ge Ge As As Se Se", "substrate_atoms": 80, "positions_from_the_learned_potential_A": [[-5.11, 8.68, 7.61], [5.11, 5.59, 7.61], [-0.0, 3.57, 8.47], [0.0, 0.0, 8.97], [3.56, 3.57, 8.97], [-3.56, 7.13, 9.78], [1.51, 5.08, 10.44], [-1.52, 9.18, 10.44], [-5.0, 8.57, 12.31], [5.0, 5.68, 12.31], [-0.0, 3.56, 12.7], [0.0, 0.0, 13.63], [3.56, 3.56, 13.63], [-3.56, 7.12, 14.57], [1.44, 5.0, 14.96], [-1.44, 9.24, 14.96], [-5.0, 8.57, 16.94], [5.0, 5.68, 16.94], [-0.0, 3.56, 17.33], [0.0, 0.0, 18.27], [3.56, 3.56, 18.27], [-3.56, 7.12, 19.2], [1.44, 5.0, 19.59], [-1.44, 9.24, 19.59], [-5.0, 8.57, 21.58], [5.0, 5.68, 21.58], [-0.0, 3.56, 21.96], [0.0, 0.0, 22.9], [3.56, 3.56, 22.9], [-3.56, 7.12, 23.84], [1.44, 5.0, 24.21], [-1.44, 9.25, 24.21], [-5.02, 8.56, 26.19], [5.03, 5.68, 26.18], [-0.01, 3.55, 26.64], [-0.01, 0.02, 27.54], [-3.55, 10.68, 27.48], [-3.59, 7.08, 28.36], [1.52, 5.02, 28.78], [-1.5, 9.16, 28.76], [2.02, 8.68, 7.61], [-2.01, 5.59, 7.61], [-0.0, 10.69, 8.47], [0.0, 7.13, 8.97], [-3.56, 3.57, 8.97], [3.56, 7.13, 9.78], [1.51, 12.2, 10.44], [-1.52, 2.05, 10.44], [2.12, 8.57, 12.31], [-2.12, 5.68, 12.31], [-0.0, 10.69, 12.7], [-0.0, 7.12, 13.63], [3.56, 10.69, 13.63], [3.56, 7.12, 14.57], [1.44, 12.13, 14.96], [-1.44, 2.12, 14.96], [2.12, 8.57, 16.94], [-2.12, 5.68, 16.94], [-0.0, 10.69, 17.33], [-0.0, 7.12, 18.27], [3.56, 10.69, 18.27], [3.56, 7.12, 19.2], [1.44, 12.13, 19.59], [-1.44, 2.12, 19.59], [2.12, 8.57, 21.58], [-2.12, 5.68, 21.58], [-0.0, 10.69, 21.96], [-0.0, 7.12, 22.9], [3.56, 10.69, 22.9], [3.56, 7.12, 23.84], [1.44, 12.12, 24.21], [-1.44, 2.12, 24.2], [2.12, 8.57, 26.19], [-2.11, 5.67, 26.18], [0.01, 10.69, 26.64], [0.02, 7.1, 27.5], [3.53, 10.7, 27.52], [3.6, 7.13, 28.36], [1.45, 12.16, 28.83], [-1.5, 2.12, 28.82], [-1.76, 2.1, 52.86], [1.86, 8.31, 52.87], [-1.74, 8.21, 52.6], [-1.72, 5.75, 52.6], [3.61, 8.77, 51.37], [0.21, 8.6, 51.18], [-3.67, 5.37, 51.18], [0.05, 5.2, 50.98], [0.59, 10.54, 49.77], [3.06, 10.55, 49.76], [-0.43, 3.45, 49.5], [0.54, 6.96, 49.5], [-1.28, 8.73, 46.83], [-2.19, 5.23, 46.83], [4.85, 8.76, 46.6], [2.38, 8.76, 46.6], [-1.73, 6.98, 45.32], [-1.88, 3.57, 45.16], [1.99, 6.82, 45.16], [1.84, 10.54, 44.99], [0.05, 3.97, 43.71], [0.06, 6.44, 43.71], [0.09, 10.06, 43.49], [-3.54, 3.92, 43.49], [-1.76, 2.13, 40.82], [1.88, 8.28, 40.83], [-1.72, 8.22, 40.6], [-1.73, 5.75, 40.6], [3.62, 8.77, 39.32], [0.21, 8.61, 39.16], [-3.66, 5.35, 39.16], [0.06, 5.2, 38.99], [0.59, 10.55, 37.72], [3.06, 10.55, 37.71], [-0.41, 3.45, 37.48], [0.51, 6.95, 37.48], [-1.34, 8.73, 34.82], [-2.24, 5.28, 34.83], [4.88, 8.75, 34.61], [2.41, 8.74, 34.57], [-1.68, 6.97, 33.3], [-1.85, 3.58, 33.21], [1.98, 6.85, 33.08], [1.88, 10.57, 33.05], [0.06, 3.92, 31.74], [0.05, 6.39, 31.66], [0.17, 10.0, 31.54], [-3.5, 3.85, 31.52], [-5.32, 5.66, 52.86], [-1.7, 11.87, 52.87], [1.82, 4.65, 52.6], [1.84, 2.19, 52.6], [0.05, 12.33, 51.37], [3.77, 5.04, 51.18], [-0.11, 1.81, 51.18], [-3.51, 8.76, 50.98], [4.15, 6.98, 49.77], [6.63, 6.98, 49.76], [-4.0, 7.01, 49.5], [-3.03, 10.52, 49.5], [2.29, 5.17, 46.83], [1.38, 1.67, 46.83], [1.28, 12.33, 46.6], [-1.19, 12.32, 46.6], [1.83, 3.42, 45.32], [-5.44, 7.13, 45.16], [-1.58, 10.39, 45.16], [5.4, 6.98, 44.99], [-3.52, 7.53, 43.71], [-3.51, 10.0, 43.71], [3.65, 6.5, 43.49], [0.02, 0.35, 43.49], [-5.33, 5.7, 40.82], [-1.69, 11.84, 40.83], [1.84, 4.66, 40.6], [1.83, 2.19, 40.6], [0.05, 12.33, 39.32], [3.77, 5.05, 39.16], [-0.1, 1.79, 39.16], [-3.51, 8.76, 38.99], [4.16, 6.98, 37.72], [6.63, 6.99, 37.71], [-3.97, 7.01, 37.48], [-3.05, 10.52, 37.48], [2.39, 5.21, 34.75], [1.48, 1.67, 34.82], [1.31, 12.35, 34.62], [-1.17, 12.33, 34.54], [1.88, 3.42, 33.31], [-5.41, 7.13, 33.15], [-1.55, 10.38, 33.12], [5.46, 7.03, 32.97], [-3.49, 7.56, 31.69], [-3.49, 10.04, 31.67], [3.73, 6.48, 31.41], [0.08, 0.39, 31.47]], "relaxed_positions_A": [[-5.11, 8.68, 7.61], [5.11, 5.59, 7.61], [-0.0, 3.57, 8.47], [0.0, 0.0, 8.97], [3.56, 3.57, 8.97], [-3.56, 7.13, 9.78], [1.51, 5.08, 10.44], [-1.52, 9.18, 10.44], [-5.0, 8.57, 12.31], [5.0, 5.68, 12.31], [0.0, 3.56, 12.7], [0.0, 0.0, 13.63], [3.56, 3.56, 13.63], [-3.56, 7.12, 14.57], [1.44, 5.0, 14.96], [-1.44, 9.24, 14.96], [-5.0, 8.57, 16.94], [5.0, 5.68, 16.94], [0.0, 3.56, 17.33], [0.0, 0.0, 18.27], [3.56, 3.56, 18.27], [-3.56, 7.12, 19.2], [1.44, 5.0, 19.59], [-1.44, 9.24, 19.59], [-5.0, 8.57, 21.58], [5.0, 5.68, 21.58], [0.0, 3.56, 21.96], [0.0, 0.0, 22.9], [3.56, 3.56, 22.9], [-3.56, 7.12, 23.84], [1.44, 5.0, 24.23], [-1.44, 9.25, 24.23], [-5.03, 8.57, 26.17], [5.04, 5.67, 26.17], [-0.01, 3.55, 26.66], [-0.01, 0.02, 27.56], [-3.53, 10.67, 27.49], [-3.58, 7.09, 28.28], [1.55, 5.01, 28.82], [-1.5, 9.16, 28.79], [2.02, 8.68, 7.61], [-2.01, 5.59, 7.61], [-0.0, 10.69, 8.47], [0.0, 7.13, 8.97], [-3.56, 3.57, 8.97], [3.56, 7.13, 9.78], [1.51, 12.2, 10.44], [-1.52, 2.05, 10.44], [2.12, 8.57, 12.31], [-2.12, 5.68, 12.31], [0.0, 10.69, 12.7], [0.0, 7.12, 13.63], [3.56, 10.69, 13.63], [3.56, 7.12, 14.57], [1.44, 12.13, 14.96], [-1.44, 2.12, 14.96], [2.12, 8.57, 16.94], [-2.12, 5.68, 16.94], [0.0, 10.69, 17.33], [0.0, 7.12, 18.27], [3.56, 10.69, 18.27], [3.56, 7.12, 19.2], [1.44, 12.13, 19.59], [-1.44, 2.12, 19.59], [2.12, 8.57, 21.58], [-2.12, 5.68, 21.58], [0.0, 10.69, 21.96], [0.0, 7.12, 22.9], [3.56, 10.69, 22.9], [3.56, 7.12, 23.84], [1.44, 12.12, 24.23], [-1.44, 2.12, 24.23], [2.1, 8.58, 26.18], [-2.1, 5.66, 26.17], [0.02, 10.69, 26.66], [0.02, 7.08, 27.53], [3.53, 10.7, 27.54], [3.6, 7.13, 28.28], [1.46, 12.17, 28.86], [-1.5, 2.12, 28.85], [-1.77, 2.1, 52.88], [1.85, 8.31, 52.89], [-1.75, 8.21, 52.62], [-1.73, 5.75, 52.62], [3.6, 8.77, 51.39], [0.2, 8.6, 51.2], [-3.68, 5.37, 51.2], [0.04, 5.2, 51.0], [0.58, 10.55, 49.78], [3.06, 10.55, 49.78], [-0.44, 3.45, 49.51], [0.53, 6.96, 49.52], [-1.28, 8.73, 46.85], [-2.19, 5.23, 46.85], [4.84, 8.77, 46.62], [2.37, 8.76, 46.62], [-1.74, 6.98, 45.34], [-1.89, 3.57, 45.18], [1.98, 6.83, 45.17], [1.83, 10.55, 45.01], [0.04, 3.97, 43.72], [0.05, 6.44, 43.73], [0.08, 10.06, 43.51], [-3.55, 3.92, 43.51], [-1.77, 2.14, 40.84], [1.87, 8.28, 40.84], [-1.73, 8.22, 40.62], [-1.74, 5.75, 40.62], [3.61, 8.77, 39.34], [0.2, 8.61, 39.18], [-3.67, 5.36, 39.17], [0.05, 5.2, 39.01], [0.59, 10.55, 37.74], [3.06, 10.55, 37.73], [-0.42, 3.45, 37.5], [0.5, 6.96, 37.5], [-1.35, 8.74, 34.86], [-2.25, 5.27, 34.88], [4.87, 8.74, 34.64], [2.42, 8.75, 34.61], [-1.69, 6.97, 33.35], [-1.84, 3.58, 33.25], [1.98, 6.86, 33.11], [1.88, 10.58, 33.07], [0.06, 3.94, 31.77], [0.03, 6.41, 31.71], [0.17, 10.01, 31.57], [-3.49, 3.87, 31.56], [-5.33, 5.66, 52.88], [-1.71, 11.87, 52.89], [1.81, 4.65, 52.62], [1.83, 2.19, 52.62], [0.04, 12.33, 51.39], [3.76, 5.04, 51.2], [-0.12, 1.81, 51.2], [-3.52, 8.77, 51.0], [4.15, 6.99, 49.78], [6.62, 6.99, 49.78], [-4.0, 7.01, 49.51], [-3.03, 10.52, 49.52], [2.28, 5.17, 46.85], [1.37, 1.67, 46.85], [1.28, 12.33, 46.62], [-1.19, 12.32, 46.62], [1.82, 3.42, 45.34], [-5.45, 7.14, 45.18], [-1.58, 10.39, 45.17], [5.39, 6.98, 45.01], [-3.52, 7.53, 43.72], [-3.51, 10.0, 43.73], [3.65, 6.5, 43.51], [0.01, 0.36, 43.51], [-5.33, 5.7, 40.84], [-1.69, 11.84, 40.84], [1.84, 4.66, 40.62], [1.82, 2.19, 40.62], [0.05, 12.34, 39.34], [3.76, 5.05, 39.18], [-0.11, 1.8, 39.17], [-3.51, 8.76, 39.01], [4.15, 6.99, 37.74], [6.62, 6.99, 37.73], [-3.98, 7.01, 37.5], [-3.06, 10.52, 37.5], [2.38, 5.23, 34.78], [1.45, 1.67, 34.85], [1.29, 12.36, 34.65], [-1.17, 12.34, 34.56], [1.88, 3.43, 33.34], [-5.4, 7.13, 33.18], [-1.55, 10.38, 33.15], [5.44, 7.03, 32.97], [-3.48, 7.56, 31.71], [-3.49, 10.02, 31.69], [3.7, 6.47, 31.44], [0.08, 0.38, 31.51]], "largest_force_eV_per_A": 0.047}, "run_times": ["structure search with the learned potential PET-MAD and D3 (176 atoms): 282 s on 16 vCPUs (AMD EPYC).", "r²SCAN+rVV10 potentials and edges of a bulk crystal in our DFT code, 2 runs (8 to 24 atoms): 6 to 32 s each on 16 vCPUs (AMD EPYC, Intel Xeon).", "HSE06 band edges of a bulk crystal in our DFT code (8 atoms): 19 s on 16 vCPUs (AMD EPYC).", "HSE06 band edges of a bulk crystal in our DFT code (24 atoms): 33 s on 60 vCPUs (Intel Xeon).", "r²SCAN+rVV10 relaxation of a slab in our DFT code, 3 runs (80 to 176 atoms): 53 to 375 s each on 16 vCPUs (AMD EPYC).", "r²SCAN+rVV10 single point of a slab in our DFT code, 3 runs (80 to 176 atoms): 37 to 224 s each on 16 vCPUs (AMD EPYC)."]}